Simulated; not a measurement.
{"series": "Covers on the 0.63 nm (100) film of Mo (bcc)", "what_changes": "the element on its upper face, at 10.1 atoms per nm²", "about": "These values are gathered from the members' own records, and the series may have further members that aren't given here. A pair of members is compared in the methods that have both. The methods disagree on it if two put it in opposite orders, each by more than any stated margin, and it's otherwise too close to tell if one is within that margin. Signs are counted likewise. A percentage is null where the mean size is within the margin. Agreement between methods doesn't show that they're right.", "quantities": [{"quantity": "the change in the ballistic conductance along [001], in % of the bare film's", "methods_and_checks": ["Plane-wave DFT in VASP, for perfect, free-standing cuts through the crystal, relaxed in r²SCAN, and scaled to each other method's lattice. The cover has one atom in each repeat of the bare film, or 10.1 per nm². It's perfectly ordered, so it changes the bands but scatters nothing. Its atoms lie 3.2 Å apart, in rows that are 3.2 Å apart and run at 0° to [001] and 45° to [011]. Sizes are nominal. The ballistic conductance counts the open channels at 300 K, and isn't a resistivity. It hasn't been checked against measurements."], "members": [{"member": "Cl", "note": "Cl atoms this close in their rows probably repel one another, so they bind more weakly than in a sparser cover, and their overlap may be much of the change in conductance. Of the bare film. It has moments in r²SCAN, unlike the bulk in these runs. r²SCAN tends to overestimate a metal's moments, so they may be too large or spurious. Of the bare film. The methods differ by over half on the largest moment, which is part of their spread.", "r²SCAN": -48.0, "PBEsol": -56.0, "RPBE": -56.0}, {"member": "F", "note": "Of the bare film. It has moments in r²SCAN, unlike the bulk in these runs. r²SCAN tends to overestimate a metal's moments, so they may be too large or spurious. Of the bare film. The methods differ by over half on the largest moment, which is part of their spread.", "r²SCAN": -30.0, "PBEsol": -36.0, "RPBE": -37.0}, {"member": "H", "note": "In r²SCAN two starts ended in different states of the spins. Of the bare film. It has moments in r²SCAN, unlike the bulk in these runs. r²SCAN tends to overestimate a metal's moments, so they may be too large or spurious. Of the bare film. The methods differ by over half on the largest moment, which is part of their spread.", "r²SCAN": -10.0, "PBEsol": -19.0, "RPBE": -19.0}, {"member": "N", "note": "It has moments in r²SCAN, unlike the bulk in these runs. r²SCAN tends to overestimate a metal's moments, so they may be too large or spurious. The methods differ by over half on the largest moment, which is part of their spread.", "r²SCAN": -16.0, "PBEsol": 0.0, "RPBE": -2.0}], "agreement": {"margin": 3.0, "all methods": {"on_each_member's_sign": {"agree": 3, "disagree": 0, "too_close_to_tell": 1}, "on_each_pair's_order": {"agree": 5, "disagree": 1}}, "PBEsol against r²SCAN": {"on_each_member's_sign": {"agree": 3, "disagree": 0, "too_close_to_tell": 1}, "on_each_pair's_order": {"agree": 5, "disagree": 1}, "mean_difference": -1.75, "mean_absolute_difference_as_percent_of_the_mean_size": 37.5, "mean_absolute_difference_in_changes_between_members_as_percent_of_their_mean_size": 60.2}, "RPBE against r²SCAN": {"on_each_member's_sign": {"agree": 3, "disagree": 0, "too_close_to_tell": 1}, "on_each_pair's_order": {"agree": 5, "disagree": 1}, "mean_difference": -2.5, "mean_absolute_difference_as_percent_of_the_mean_size": 36.5, "mean_absolute_difference_in_changes_between_members_as_percent_of_their_mean_size": 54.7}}}, {"quantity": "the change in the ballistic conductance along [011], in % of the bare film's", "methods_and_checks": ["Plane-wave DFT in VASP, for perfect, free-standing cuts through the crystal, relaxed in r²SCAN, and scaled to each other method's lattice. The cover has one atom in each repeat of the bare film, or 10.1 per nm². It's perfectly ordered, so it changes the bands but scatters nothing. Its atoms lie 3.2 Å apart, in rows that are 3.2 Å apart and run at 0° to [001] and 45° to [011]. Sizes are nominal. The ballistic conductance counts the open channels at 300 K, and isn't a resistivity. It hasn't been checked against measurements."], "members": [{"member": "Cl", "note": "Cl atoms this close in their rows probably repel one another, so they bind more weakly than in a sparser cover, and their overlap may be much of the change in conductance. Of the bare film. It has moments in r²SCAN, unlike the bulk in these runs. r²SCAN tends to overestimate a metal's moments, so they may be too large or spurious. Of the bare film. The methods differ by over half on the largest moment, which is part of their spread.", "r²SCAN": -41.0, "PBEsol": -44.0, "RPBE": -45.0}, {"member": "F", "note": "Of the bare film. It has moments in r²SCAN, unlike the bulk in these runs. r²SCAN tends to overestimate a metal's moments, so they may be too large or spurious. Of the bare film. The methods differ by over half on the largest moment, which is part of their spread.", "r²SCAN": -31.0, "PBEsol": -36.0, "RPBE": -36.0}, {"member": "H", "note": "In r²SCAN two starts ended in different states of the spins. Of the bare film. It has moments in r²SCAN, unlike the bulk in these runs. r²SCAN tends to overestimate a metal's moments, so they may be too large or spurious. Of the bare film. The methods differ by over half on the largest moment, which is part of their spread.", "r²SCAN": -7.0, "PBEsol": -14.0, "RPBE": -14.0}, {"member": "N", "note": "It has moments in r²SCAN, unlike the bulk in these runs. r²SCAN tends to overestimate a metal's moments, so they may be too large or spurious. The methods differ by over half on the largest moment, which is part of their spread.", "r²SCAN": -12.0, "PBEsol": 10.0, "RPBE": 8.0}], "agreement": {"margin": 3.0, "all methods": {"on_each_member's_sign": {"agree": 3, "disagree": 1}, "on_each_pair's_order": {"agree": 5, "disagree": 1}}, "PBEsol against r²SCAN": {"on_each_member's_sign": {"agree": 3, "disagree": 1}, "on_each_pair's_order": {"agree": 5, "disagree": 1}, "mean_difference": 1.75, "mean_absolute_difference_as_percent_of_the_mean_size": 40.7, "mean_absolute_difference_in_changes_between_members_as_percent_of_their_mean_size": 73.6}, "RPBE against r²SCAN": {"on_each_member's_sign": {"agree": 3, "disagree": 1}, "on_each_pair's_order": {"agree": 5, "disagree": 1}, "mean_difference": 1.0, "mean_absolute_difference_as_percent_of_the_mean_size": 39.6, "mean_absolute_difference_in_changes_between_members_as_percent_of_their_mean_size": 67.8}}}]}